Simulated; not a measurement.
{"formula": "Y2Rh6BC", "space_group": "Fm-3m", "property": "orbital make-up of the electronic states", "method": {"name": "r²SCAN, with Löwdin's projections of the states", "program": "our DFT code", "known_error": "In our tests on 61 crystals, our DFT code and VASP agreed within 0.05 eV on a centre and 1 point on a share nine times in ten, but another choice of orbitals often changes a share by 10 to 60% of itself, and typically moves a centre by 0.1 eV, or by 0.3 for an early metal's d and 0.7 for a metal's p."}, "notes": ["Our DFT code projects the states on free atoms' orbitals, made orthogonal by Löwdin's method, and our own script averages over energy, so counts and shares are approximate.", "A shell's centre is the mean energy of the middle 80% of its filled states, over all its element's atoms, and its marks are the means around their 10% and 90% points. Its count includes its share of the bonds, so a formally empty shell has one too.", "Energies are from the Fermi level, and states are counted down to −12 eV, or −17 for Y 4d, B 2p and C 2p. A shell may have gaps between its marks, so its centre is a mean and needn't be a level. Weight in a distant band can pull a mark far out, and the centre too.", "Densities of states are of both spins, and are converged to about 5%, except beside narrow peaks and in dips. Those at the Fermi level are averaged over about 0.1 eV, so beside a steep edge they take in its tail.", "The rest of the states lies in shells that aren't named, such as most elements' outer s, or in no orbital, as between the atoms. Most metals' empty p shells aren't projected on, so their neighbours' counts and shares take in part of that weight.", "The d shell of Y is wide enough to take in part of the neighbours' states, so its weight in the filled states and at the Fermi level can be too high."], "values": {"filled_shells": {"Y 4d": {"electrons_per_atom": 1.9, "centre_eV": -2.83, "lower_mark_eV": -4.9, "upper_mark_eV": -1.1}, "Rh 4d": {"electrons_per_atom": 8.2, "centre_eV": -2.63, "lower_mark_eV": -5.1, "upper_mark_eV": -0.9}, "B 2p": {"electrons_per_atom": 2.4, "centre_eV": -4.34, "lower_mark_eV": -6.4, "upper_mark_eV": -1.8}, "C 2p": {"electrons_per_atom": 3.1, "centre_eV": -5.7, "lower_mark_eV": -7.0, "upper_mark_eV": -2.3}}, "states_at_the_fermi_level_per_eV_per_atom": 0.65, "mean_states_per_eV_per_atom_in_ranges_from_the_fermi_level": {"−1.5 to 0 eV": 0.87, "−0.3 to 0 eV": 0.72, "0 to 0.3 eV": 0.3, "0 to 1.5 eV": 0.35}, "shares_at_the_fermi_level_percent": {"Rh 4d": 95, "Y 4d": 1, "the rest": 3}, "states_at_the_fermi_level_per_eV_per_atom_of_its_element": {"Y 4d": 0.044, "Rh 4d": 1.02, "B 2p": 0.02, "C 2p": 0.018}}, "structure": {"cell": {"a": 8.326}, "sites": [["Y", "8c", 0.25, 0.25, 0.25], ["Rh", "24e", 0.2529, 0, 0], ["B", "4a", 0, 0, 0], ["C", "4b", 0.5, 0.5, 0.5]], "relaxed_in": "r²SCAN", "starting_structure": "a guess, made by putting other elements into another crystal's structure, and relaxing or resizing it with learned potentials"}, "ground_state": {"method": "r²SCAN", "program": "our DFT code", "energy_above_hull_meV_per_atom": 0, "magnetic_order": "none"}, "notes_on_the_results": {"notes": ["Within 1.5 eV of the Fermi level the density of states, per eV and atom and averaged over about 0.1 eV, is highest (2.03) at the lower end of that range. Within 1.5 eV of the Fermi level it is lowest (0.041) at +0.60 eV."]}, "run_times": {"this_property": ["Our DFT code, r²SCAN single point with density of states (10 atoms, 8×8×8 k-mesh, 14×14×14 k-mesh for the density of states): 28 s on 4 vCPUs (AMD EPYC)."]}}